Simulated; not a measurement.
{"material": "Pm-3m ScAl₃(110) on F-43m ZnSe(110)", "family": "metals on semiconductors and insulators", "design": {"substrate": "ZnSe", "film": "ScAl3", "fit": 1}, "method": "One abrupt interface between two stoichiometric slabs in vacuum, at 0 K, with the film strained to the substrate. Indices are on the axes of each space group's standard setting. Each crystal was relaxed beforehand in r²SCAN+rVV10 in VASP. The learned potential PET-MAD ranked its faces and endings, and with D3 chose the arrangement, and but for magnetic metals and some other magnets set the film's thinning and inner displacements and each slab's far face, which DFT holds as they are. r²SCAN+rVV10 in our DFT code (PAW, 480 eV, dipole correction) relaxed up to 6 Å on each side of the interface, and the same atoms of each slab alone, for up to three pairs of endings. The values are those of the pair with the highest work of separation less the cost of its two cuts, which is the potential's less what the bare slabs gain in DFT. Band edges are those of the unstrained bulk crystals in HSE06, plus any spin–orbit shift from r²SCAN in VASP, lined up by the atoms' potentials in each slab's middle, and followed to the interface along any field there.", "check_against_measurements": {"summary": "The barriers were compared with published measurements on 249 pairs, whatever face was measured and with a pair's two barriers related by its measured gap, and were 0.45 eV off for electrons and 0.53 for holes (root mean square), with the largest misses on wide gaps. Their differences between two substrates under one metal beat predicting none, though for electrons only narrowly without the gaps of over 5 eV, but those between two metals on one substrate didn't: they were 0.44 eV off against 0.38, though 70% of those measured at 0.2 eV or more had the right sign. The works were compared with those of 62 pairs, mostly from liquid drops on ceramics or glass and then raised by 28% (the median by which the solid metals' calculated surface energies exceed their liquids' measured surface tensions), and were 0.76 J/m² too high on average, most of all on nitrides, SiC and diamond, and their differences were worse than predicting none (1.04 against 0.54 J/m²). The dipole is unchecked. Where two metals' barriers were calculated to differ by 0.65 eV or more, the measured difference was typically a third of that, so a ranking of metals is the calculation's, and may not hold in real contacts. The 25 electron barriers that were calculated at 0.6 eV or less, with 1.5 eV or more for holes, were 0.5 eV too low on average. About a fifth of the library was added after this comparison: most of its magnets, ordered alloys and semimetals, every crystal of over 24 atoms, and those with Pr, Nd or a noble gas. Eleven electron barriers with those metals, seven of them Cr's, were then 0.77 eV off, or 0.43 without Cr on BN, which was 2.2 eV too low. Three more were stopped unfinished.", "properties": {"electron barrier": {"bar": "missed, with an error in a change of substrate of 0.63 eV, against a bar of 0.40 and 1.31 for predicting no change", "least_change_taken_as_resolved": "0.65 eV"}, "hole barrier": {"bar": "missed, with an error in a change of substrate of 0.80 eV, against a bar of 0.40 and 1.71 for predicting no change", "least_change_taken_as_resolved": "0.8 eV"}}, "failed": {"a barrier's change between two metals on one substrate": "an error of 0.44 eV, against a bar of 0.40 and 0.38 for predicting no change", "work of separation": "an error in a change of 1.04 J/m², against a bar of 0.45 and 0.54 for predicting no change"}}, "known_limit": "Against measurements of liquid metals on crystals with a gap, this method's works of separation did worse than predicting no change. They are those of ideal, clean faces, and can be many times the measured ones, above all on diamond, SiC and nitrides. Our DFT code often warns that a k-mesh, which is shifted off Γ, lacks the crystal's symmetry. For 107 bulk crystals with that warning, the HSE06 gaps were within 0.1 eV of VASP's. Its effect on the slabs is untested.", "warnings": ["Nothing tests how far the two crystals would react in time, or whether this interface could be grown. Other faces, endings or oxygen contents can give very different values."], "substrate": {"formula": "ZnSe", "space_group": "F-43m", "lattice_lengths_A": [5.645, 5.645, 5.645], "face": "(110)", "cells_in_the_ending": 1, "outer_planes_before_relaxing": "ZnSe, ZnSe at 2.0 Å", "on_the_relaxed_bare_face": "each element's outermost atom lies at a depth of 0.0 Å for Se and 0.6 Å for Zn", "hse06_gap_eV": 2.34, "r2scan_rvv10_gap_without_spin_orbit_coupling_eV": 1.87, "spin_orbit_coupling_included": true, "bare_ionisation_energy_eV": 6.18, "bare_electron_affinity_eV": 3.83}, "film": {"formula": "ScAl3", "space_group": "Pm-3m", "lattice_lengths_A": [4.079, 4.079, 4.079], "face": "(110)", "cells_in_the_ending": 1, "outer_planes_before_relaxing": "ScAl, Al₂ at 1.4 Å, ScAl at 2.9 Å", "on_the_relaxed_bare_face": "each element's outermost atom lies at a depth of 0.0 Å for Sc and 0.0 Å for Al", "note": "The lattice lengths are the unstrained crystal's, and the bare levels the strained film's.", "bare_work_function_eV": 3.5}, "fit": "1 cell of ScAl₃(110) on 1 of ZnSe(110), with [001] along [1-10], in 22.5 Å² and 36 atoms; the film is strained by −2.2% and −2.2% in the plane and +1.3% along its normal", "values": {"electron_barrier_eV": 0.86, "hole_barrier_eV": 1.48, "work_of_separation_J_per_m2": 1.53, "shortest_distance_across_A": 2.49, "interface_dipole_eV": -1.2}, "standard_errors": {}, "definitions": {"electron_barrier_eV": "The substrate's conduction edge less the Fermi level.", "hole_barrier_eV": "The Fermi level less the substrate's valence edge.", "work_of_separation_J_per_m2": "The energy to part the interface into two relaxed slabs, with the film still strained.", "shortest_distance_across_A": "The shortest distance between an atom of the substrate and one of the film.", "interface_dipole_eV": "How far joining raises the film's levels against the substrate's, from where a common vacuum level puts them."}, "search": ["the learned potential PET-MAD, with D3's dispersion, relaxed 32 placings of 2 pairs of endings, and has a work of separation of 1.71 J/m² for this one", "ZnSe ends, before relaxing and in one cell of its face, in ZnSe, ZnSe at 2.0 Å", "ScAl₃ ends, before relaxing and in one cell of its face, in ScAl, Al₂ at 1.4 Å, ScAl at 2.9 Å"], "other_endings": ["in the same DFT with ScAl₃ ending in Al₂, ScAl at 1.4 Å, Al₂ at 2.9 Å, which ranks 0.55 J/m² behind: electron barrier 0.53 eV, hole barrier 1.81 eV, dipole −0.26 eV and work of separation 0.98 J/m², with a bare work function of 4.10 eV for ScAl₃ and Al–Se nearest across (its joined cell's furthest atom, of Zn, moved 1.13 Å; less sure, for the start of a reaction or of mixing)"], "bonding": "shortest distance across 2.49 Å (Al–Zn, the film's atom first); contacts within 1.17 times their covalent radii and 0.7 Å of both atoms' shortest: Al–Zn 4.4 per nm² at 2.49 Å, Sc–Se 8.9 per nm² at 2.87–2.88 Å, Sc–Zn 4.4 per nm² at 2.91 Å", "structure": {"cell_A": [[3.991, 0.0, 0.0], [0.0, 5.645, 0.0], [0.0, 0.0, 44.8]], "symbols": "Zn Se Zn Se Zn Se Zn Se Zn Se Zn Se Zn Se Zn Se Zn Se Zn Se Al Al Sc Al Al Al Sc Al Al Al Sc Al Al Al Sc Al", "substrate_atoms": 20, "positions_from_the_learned_potential_A": [[1.99, 3.24, 7.75], [3.99, 4.36, 7.12], [0.0, 5.63, 9.19], [2.0, 1.41, 9.29], [2.0, 2.83, 11.28], [0.0, 4.25, 11.24], [0.0, 0.0, 13.25], [2.0, 1.41, 13.25], [2.0, 2.82, 15.25], [0.0, 4.23, 15.25], [0.0, 0.0, 17.25], [2.0, 1.41, 17.25], [2.0, 2.82, 19.24], [0.0, 4.23, 19.24], [3.99, 0.01, 21.21], [1.99, 1.41, 21.24], [2.0, 2.79, 23.24], [3.99, 4.21, 23.2], [3.98, 5.37, 25.28], [1.99, 1.46, 25.28], [1.99, 0.49, 37.68], [1.99, 3.2, 37.68], [3.98, 4.67, 36.2], [3.98, 1.85, 36.42], [1.99, 3.24, 34.81], [1.99, 0.45, 34.81], [3.98, 1.85, 33.33], [3.98, 4.67, 33.33], [1.99, 0.46, 31.85], [1.99, 3.24, 31.85], [3.98, 4.67, 30.48], [3.98, 1.85, 30.38], [1.99, 3.23, 28.91], [1.99, 0.44, 28.96], [3.98, 1.8, 27.27], [3.99, 4.62, 27.64]], "relaxed_positions_A": [[1.99, 3.24, 7.75], [3.99, 4.36, 7.12], [0.0, 5.63, 9.19], [2.0, 1.41, 9.29], [2.0, 2.83, 11.28], [0.0, 4.25, 11.24], [0.0, 0.0, 13.25], [2.0, 1.41, 13.25], [2.0, 2.82, 15.25], [0.0, 4.23, 15.25], [0.0, 0.0, 17.25], [2.0, 1.41, 17.25], [2.0, 2.82, 19.24], [0.0, 4.23, 19.24], [3.99, 0.01, 21.23], [1.99, 1.41, 21.23], [1.99, 2.79, 23.25], [3.99, 4.21, 23.2], [3.99, 5.37, 25.29], [1.99, 1.43, 25.26], [1.99, 0.49, 37.72], [1.99, 3.21, 37.72], [3.98, 4.68, 36.24], [3.99, 1.85, 36.46], [1.99, 3.25, 34.85], [1.99, 0.46, 34.85], [3.98, 1.85, 33.37], [3.99, 4.67, 33.37], [1.99, 0.46, 31.88], [1.99, 3.25, 31.88], [3.99, 4.67, 30.5], [3.99, 1.85, 30.43], [1.99, 3.25, 28.95], [1.99, 0.46, 28.98], [3.99, 1.84, 27.29], [3.99, 4.65, 27.67]], "largest_force_eV_per_A": 0.011}, "run_times": ["structure search with the learned potential PET-MAD and D3 (36 atoms): 110 s on 16 vCPUs (AMD EPYC).", "r²SCAN+rVV10 potentials and edges of a bulk crystal in our DFT code (2 atoms): 5 s on 16 vCPUs (Intel Xeon).", "HSE06 band edges of a bulk crystal in our DFT code (2 atoms): 6 s on 16 vCPUs (AMD EPYC).", "r²SCAN+rVV10 relaxation of a slab in our DFT code, 5 runs (16 to 36 atoms): 12 to 82 s each on 16 vCPUs (AMD EPYC, Intel Xeon).", "r²SCAN+rVV10 single point of a slab in our DFT code, 5 runs (16 to 36 atoms): 8 to 43 s each on 16 vCPUs (AMD EPYC, Intel Xeon)."]}